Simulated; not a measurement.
{"material": "P4₂/mnm SnO₂(100) on R-3m CaCN₂(01-12)", "family": "junctions of semiconductors and insulators", "design": {"substrate": "CaCN2", "film": "SnO2", "fit": 1}, "method": "One abrupt interface between two stoichiometric slabs in vacuum, at 0 K, with the film strained to the substrate. Indices are on the axes of each space group's standard setting. Each crystal was relaxed beforehand in r²SCAN+rVV10 in VASP. The learned potential PET-MAD ranked its faces and endings, and with D3 chose the arrangement, and but for magnetic metals and some other magnets set the film's thinning and inner displacements and each slab's far face, which DFT holds as they are. r²SCAN+rVV10 in our DFT code (PAW, 480 eV, dipole correction) relaxed up to 6 Å on each side of the interface, and the same atoms of each slab alone, for up to three pairs of endings. The values are those of the pair with the highest work of separation less the cost of its two cuts, which is the potential's less what the bare slabs gain in DFT. Band edges are those of the unstrained bulk crystals in HSE06, plus any spin–orbit shift from r²SCAN in VASP, lined up by the atoms' potentials in each slab's middle, and followed to the interface along any field there.", "check_against_measurements": {"summary": "The valence offsets were compared with published measurements on 103 pairs, whatever face was measured, and the conduction offsets on 40, many of them derived from measured gaps. They were 0.91 and 0.93 eV off (root mean square). Half of the valence offsets were within 0.38 eV, but 19 missed by over 1 eV, and the worst by 3.9 eV. Sorted afterwards, those with a face that is said to be made neutral by a partly filled plane, or with a warning of a field, did no better than predicting no change, and those with a gap of over 6 eV were about 1.2 eV off. The work and the dipole are unchecked. About a fifth of the library was added after this comparison: most of its magnets, ordered alloys and semimetals, every crystal of over 24 atoms, and those with Pr, Nd or a noble gas.", "properties": {"valence offset": {"bar": "missed, with a mean error in a change of 0.92 eV, against a bar of 0.35 and 1.76 for predicting no change", "least_change_taken_as_resolved": "0.95 eV"}, "conduction offset": {"bar": "missed, with a mean error in a change of 0.70 eV, against a bar of 0.35 and 1.42 for predicting no change", "least_change_taken_as_resolved": "0.95 eV"}}}, "known_limit": "Our DFT code often warns that a k-mesh, which is shifted off Γ, lacks the crystal's symmetry. For 107 bulk crystals with that warning, the HSE06 gaps were within 0.1 eV of VASP's. Its effect on the slabs is untested.", "warnings": ["Nothing tests how far the two crystals would react in time, or whether this interface could be grown. Other faces, endings or oxygen contents can give very different values."], "caution": "Some of these results are doubtful; see the notes after them.", "substrate": {"formula": "CaCN2", "space_group": "R-3m", "lattice_lengths_A": [3.667, 3.667, 14.834], "face": "(01-12)", "cells_in_the_ending": 1, "outer_planes_before_relaxing": "N, CaC at 0.5 Å, N at 1.0 Å, N at 2.9 Å", "on_the_relaxed_bare_face": "each element's outermost atom lies at a depth of 0.0 Å for N, 0.4 Å for C and 0.4 Å for Ca", "hse06_gap_eV": 4.85, "r2scan_rvv10_gap_without_spin_orbit_coupling_eV": 3.92, "spin_orbit_coupling_included": false, "bare_ionisation_energy_eV": 5.4, "bare_electron_affinity_eV": 0.55}, "film": {"formula": "SnO2", "space_group": "P4_2/mnm", "lattice_lengths_A": [4.752, 4.752, 3.205], "face": "(100)", "cells_in_the_ending": 1, "outer_planes_before_relaxing": "O, Sn at 0.9 Å, O at 1.8 Å, O at 2.4 Å", "on_the_relaxed_bare_face": "each element's outermost atom lies at a depth of 0.0 Å for O and 1.0 Å for Sn", "note": "The lattice lengths are the unstrained crystal's, and the bare levels the strained film's.", "hse06_gap_eV": 2.85, "r2scan_rvv10_gap_without_spin_orbit_coupling_eV": 1.75, "spin_orbit_coupling_included": true, "bare_ionisation_energy_eV": 9.1, "bare_electron_affinity_eV": 6.24}, "fit": "4 cells of SnO₂(100) on 3 of CaCN₂(01-12), with [001] along [20-2-1], in 59.2 Å² and 180 atoms; the film is strained by +2.0% and −4.8% in the plane and +2.1% along its normal", "values": {"valence_offset_eV": -2.06, "conduction_offset_eV": -4.07, "work_of_separation_J_per_m2": 0.83, "shortest_distance_across_A": 2.16, "interface_dipole_eV": 1.63, "alignment": "staggered (type II), with the lower conduction edge in SnO₂ and the higher valence edge in CaCN₂"}, "standard_errors": {}, "definitions": {"valence_offset_eV": "The film's valence edge less the substrate's.", "conduction_offset_eV": "The film's conduction edge less the substrate's.", "work_of_separation_J_per_m2": "The energy to part the interface into two relaxed slabs, with the film still strained.", "shortest_distance_across_A": "The shortest distance between an atom of the substrate and one of the film.", "interface_dipole_eV": "How far joining raises the film's levels against the substrate's, from where a common vacuum level puts them."}, "search": ["the learned potential PET-MAD, with D3's dispersion, relaxed 32 placings, and has a work of separation of 0.84 J/m² for this one", "CaCN₂ ends, before relaxing and in one cell of its face, in N, CaC at 0.5 Å, N at 1.0 Å, N at 2.9 Å", "SnO₂ ends, before relaxing and in one cell of its face, in O, Sn at 0.9 Å, O at 1.8 Å, O at 2.4 Å"], "other_endings": [], "bonding": "shortest distance across 2.16 Å (Sn–N, the film's atom first); contacts within 1.17 times their covalent radii and 0.7 Å of both atoms' shortest: Sn–N 3.4 per nm² at 2.16–2.27 Å, O–Ca 6.8 per nm² at 2.36–2.50 Å", "structure": {"cell_A": [[3.667, 5.379, 0.0], [-7.334, 5.379, 0.0], [0.0, 0.0, 53.76]], "symbols": "N Ca C N N Ca C N N Ca C N N Ca C N N Ca C N N Ca C N N Ca C N N Ca C N N Ca C N N Ca C N N Ca C N N Ca C N N Ca C N N Ca C N N Ca C N N Ca C N N Ca C N N Ca C N N Ca C N N Ca C N N Ca C N O Sn O O Sn O O Sn O O Sn O O Sn O O Sn O O Sn O O Sn O O Sn O O Sn O O Sn O O Sn O O Sn O O Sn O O Sn O O Sn O O Sn O O Sn O O Sn O O Sn O O Sn O O Sn O O Sn O O Sn O O Sn O O Sn O O Sn O O Sn O O Sn O O Sn O O Sn O O Sn O", "substrate_atoms": 84, "positions_from_the_learned_potential_A": [[-1.83, 7.06, 7.42], [-3.66, 8.53, 7.86], [-1.83, 5.9, 7.78], [-5.5, 4.72, 8.17], [-3.67, 8.34, 10.26], [-5.5, 4.52, 10.68], [-3.67, 7.21, 10.72], [0.0, 6.07, 11.18], [-5.5, 4.2, 13.14], [-3.67, 5.76, 13.62], [-1.83, 8.45, 13.62], [-1.83, 7.32, 14.11], [-3.67, 5.45, 16.06], [-1.83, 7.01, 16.54], [-3.67, 9.7, 16.54], [-3.67, 3.19, 17.03], [-1.83, 6.7, 18.98], [-3.67, 8.26, 19.46], [-1.83, 5.57, 19.46], [-5.5, 4.44, 19.94], [-3.68, 7.9, 21.91], [-5.54, 4.08, 22.52], [-3.7, 6.76, 22.39], [0.07, 5.67, 22.73], [-5.56, 4.23, 25.2], [-3.47, 5.48, 25.41], [-1.85, 8.38, 24.99], [-1.79, 7.22, 24.67], [-5.5, 7.06, 7.42], [0.0, 3.15, 7.86], [-5.5, 5.9, 7.78], [1.84, 4.72, 8.17], [-0.0, 2.97, 10.26], [1.84, 4.52, 10.68], [0.0, 1.83, 10.72], [-3.67, 6.07, 11.18], [1.83, 4.2, 13.14], [0.0, 0.38, 13.62], [1.83, 3.07, 13.62], [-5.5, 7.32, 14.11], [0.0, 0.07, 16.06], [-5.5, 7.01, 16.54], [-0.0, 4.32, 16.54], [-3.67, 8.57, 17.03], [-5.5, 6.7, 18.98], [0.0, 2.88, 19.46], [-5.5, 5.57, 19.46], [1.83, 4.44, 19.94], [-0.01, 2.55, 21.88], [1.85, 4.11, 22.36], [-0.02, 1.46, 22.44], [-3.72, 5.64, 22.86], [1.78, 3.87, 24.76], [-0.17, 0.25, 25.53], [-5.07, 8.34, 25.4], [-4.58, 7.42, 26.07], [-1.83, 1.68, 7.42], [-3.66, 3.15, 7.86], [1.84, 5.9, 7.78], [-1.83, 4.72, 8.17], [-3.67, 2.97, 10.26], [-1.83, 4.52, 10.68], [0.0, 7.21, 10.72], [0.0, 0.7, 11.18], [-1.83, 4.2, 13.14], [0.0, 5.76, 13.62], [-1.83, 3.07, 13.62], [-1.83, 1.94, 14.11], [0.0, 5.45, 16.06], [-1.83, 1.63, 16.54], [-3.67, 4.32, 16.54], [-0.0, 3.19, 17.03], [1.83, 6.7, 18.98], [-3.67, 2.88, 19.46], [1.83, 5.57, 19.46], [-1.83, 4.44, 19.94], [0.01, 7.97, 21.88], [-1.82, 4.15, 22.36], [0.04, 6.82, 22.3], [-0.05, 0.37, 23.02], [-1.65, 3.82, 24.81], [-0.05, 5.65, 25.14], [-1.89, 2.84, 25.49], [-2.13, 1.82, 26.15], [-3.74, 6.77, 46.34], [-2.33, 7.77, 45.33], [-2.36, 5.78, 44.47], [-3.32, 8.52, 43.74], [-5.02, 7.72, 42.87], [-1.19, 6.91, 41.97], [-3.94, 6.91, 41.36], [-2.28, 7.73, 40.45], [-2.49, 5.88, 39.51], [-3.4, 8.57, 38.98], [-5.03, 7.73, 38.03], [-1.16, 6.89, 37.09], [-3.91, 6.89, 36.55], [-2.28, 7.73, 35.6], [-2.49, 5.88, 34.66], [-3.4, 8.57, 34.13], [-5.03, 7.73, 33.18], [-1.18, 6.91, 32.26], [-3.94, 6.91, 31.64], [-2.27, 7.72, 30.74], [-2.38, 5.81, 29.96], [-3.29, 8.42, 29.1], [-5.12, 7.82, 28.15], [-0.97, 6.49, 27.2], [-0.08, 4.08, 46.34], [1.34, 5.08, 45.33], [1.31, 3.09, 44.47], [0.35, 5.83, 43.74], [-1.36, 5.03, 42.87], [2.48, 4.22, 41.97], [-0.27, 4.22, 41.36], [1.39, 5.04, 40.45], [1.18, 3.19, 39.51], [0.26, 5.88, 38.98], [-1.36, 5.04, 38.03], [2.51, 4.2, 37.09], [-0.24, 4.2, 36.55], [1.39, 5.04, 35.6], [1.18, 3.19, 34.66], [0.26, 5.88, 34.13], [-1.36, 5.04, 33.18], [2.47, 4.22, 32.28], [-0.3, 4.23, 31.63], [1.39, 5.04, 30.79], [1.24, 3.16, 29.82], [0.39, 5.82, 29.2], [-1.39, 5.0, 28.47], [2.6, 4.4, 27.46], [-1.91, 9.46, 46.34], [-4.16, 5.08, 45.33], [-4.19, 3.09, 44.47], [-5.15, 5.83, 43.74], [-6.86, 5.03, 42.87], [-3.02, 4.22, 41.97], [-2.1, 9.6, 41.36], [-4.11, 5.04, 40.45], [-4.32, 3.19, 39.51], [-5.24, 5.88, 38.98], [-6.86, 5.04, 38.03], [-2.99, 4.2, 37.09], [-2.08, 9.58, 36.55], [-4.11, 5.04, 35.6], [-4.32, 3.19, 34.66], [-5.24, 5.88, 34.13], [-6.86, 5.04, 33.18], [-3.03, 4.21, 32.26], [-2.13, 9.61, 31.6], [-4.1, 5.02, 30.74], [-0.6, 8.5, 29.76], [-5.06, 5.83, 29.14], [-6.86, 5.05, 28.55], [-2.96, 4.26, 27.42], [1.76, 6.77, 46.34], [-0.49, 2.39, 45.33], [-0.52, 0.4, 44.47], [-1.49, 3.14, 43.74], [-3.19, 2.34, 42.87], [0.64, 1.53, 41.97], [1.56, 6.91, 41.36], [-0.45, 2.35, 40.45], [-0.65, 0.5, 39.51], [-1.57, 3.19, 38.98], [-3.2, 2.35, 38.03], [0.67, 1.51, 37.09], [1.59, 6.89, 36.55], [-0.45, 2.35, 35.6], [-0.65, 0.5, 34.66], [-1.57, 3.19, 34.13], [-3.2, 2.35, 33.18], [0.65, 1.54, 32.28], [-2.11, 1.55, 31.66], [-0.43, 2.35, 30.77], [-0.54, 0.43, 30.06], [-1.46, 3.05, 29.13], [0.48, 7.7, 28.13], [0.58, 1.37, 27.45]], "relaxed_positions_A": [[-1.83, 7.06, 7.42], [-3.66, 8.53, 7.86], [-1.83, 5.9, 7.78], [-5.5, 4.72, 8.17], [-3.67, 8.34, 10.26], [-5.5, 4.52, 10.68], [-3.67, 7.21, 10.72], [0.0, 6.07, 11.18], [-5.5, 4.2, 13.14], [-3.67, 5.76, 13.62], [-1.83, 8.45, 13.62], [-1.83, 7.32, 14.11], [-3.67, 5.45, 16.06], [-1.83, 7.01, 16.54], [-3.67, 9.7, 16.54], [-3.67, 3.19, 17.03], [-1.83, 6.7, 18.98], [-3.67, 8.26, 19.46], [-1.83, 5.57, 19.46], [-5.5, 4.44, 19.94], [-3.69, 7.89, 21.91], [-5.54, 4.06, 22.51], [-3.72, 6.76, 22.4], [0.07, 5.69, 22.67], [-5.59, 4.28, 25.36], [-3.48, 5.52, 25.39], [-1.84, 8.46, 25.04], [-1.76, 7.33, 24.6], [-5.5, 7.06, 7.42], [0.0, 3.15, 7.86], [-5.5, 5.9, 7.78], [1.84, 4.72, 8.17], [-0.0, 2.97, 10.26], [1.84, 4.52, 10.68], [0.0, 1.83, 10.72], [-3.67, 6.07, 11.18], [1.83, 4.2, 13.14], [0.0, 0.38, 13.62], [1.83, 3.07, 13.62], [-5.5, 7.32, 14.11], [0.0, 0.07, 16.06], [-5.5, 7.01, 16.54], [0.0, 4.32, 16.54], [-3.67, 8.57, 17.03], [-5.5, 6.7, 18.98], [0.0, 2.88, 19.46], [-5.5, 5.57, 19.46], [1.83, 4.44, 19.94], [-0.02, 2.56, 21.89], [1.85, 4.11, 22.34], [-0.02, 1.45, 22.43], [-3.74, 5.63, 22.88], [1.76, 3.93, 24.73], [-0.19, 0.29, 25.48], [-5.08, 8.38, 25.35], [-4.57, 7.47, 26.02], [-1.83, 1.68, 7.42], [-3.66, 3.15, 7.86], [1.84, 5.9, 7.78], [-1.83, 4.72, 8.17], [-3.67, 2.97, 10.26], [-1.83, 4.52, 10.68], [0.0, 7.21, 10.72], [0.0, 0.7, 11.18], [-1.83, 4.2, 13.14], [0.0, 5.76, 13.62], [-1.83, 3.07, 13.62], [-1.83, 1.94, 14.11], [0.0, 5.45, 16.06], [-1.83, 1.63, 16.54], [-3.67, 4.32, 16.54], [0.0, 3.19, 17.03], [1.83, 6.7, 18.98], [-3.67, 2.88, 19.46], [1.83, 5.57, 19.46], [-1.83, 4.44, 19.94], [0.02, 8.0, 21.87], [-1.83, 4.18, 22.32], [0.05, 6.84, 22.26], [-0.03, 0.36, 22.99], [-1.66, 3.87, 24.77], [-0.06, 5.72, 25.07], [-1.89, 2.88, 25.44], [-2.13, 1.86, 26.1], [-3.72, 6.78, 46.26], [-2.31, 7.77, 45.25], [-2.34, 5.78, 44.39], [-3.3, 8.52, 43.66], [-5.01, 7.73, 42.79], [-1.17, 6.91, 41.89], [-3.92, 6.91, 41.28], [-2.26, 7.73, 40.37], [-2.47, 5.89, 39.42], [-3.39, 8.57, 38.89], [-5.01, 7.73, 37.95], [-1.14, 6.89, 37.0], [-3.89, 6.89, 36.47], [-2.26, 7.73, 35.52], [-2.47, 5.89, 34.57], [-3.39, 8.57, 34.04], [-5.01, 7.73, 33.1], [-1.18, 6.92, 32.19], [-3.93, 6.92, 31.57], [-2.25, 7.72, 30.66], [-2.36, 5.81, 29.9], [-3.27, 8.42, 29.01], [-5.11, 7.84, 28.08], [-0.97, 6.5, 27.13], [-0.06, 4.09, 46.26], [1.36, 5.08, 45.25], [1.33, 3.09, 44.39], [0.36, 5.83, 43.66], [-1.34, 5.04, 42.79], [2.49, 4.22, 41.89], [-0.25, 4.22, 41.28], [1.4, 5.04, 40.37], [1.2, 3.2, 39.42], [0.28, 5.89, 38.89], [-1.35, 5.04, 37.95], [2.52, 4.2, 37.0], [-0.23, 4.2, 36.47], [1.4, 5.04, 35.52], [1.2, 3.2, 34.57], [0.28, 5.89, 34.04], [-1.35, 5.04, 33.1], [2.48, 4.22, 32.21], [-0.28, 4.23, 31.56], [1.41, 5.04, 30.7], [1.27, 3.16, 29.77], [0.4, 5.83, 29.13], [-1.38, 5.0, 28.4], [2.55, 4.45, 27.45], [-1.89, 9.46, 46.26], [-4.14, 5.08, 45.25], [-4.17, 3.09, 44.39], [-5.14, 5.83, 43.66], [-6.84, 5.04, 42.79], [-3.01, 4.22, 41.89], [-2.09, 9.6, 41.28], [-4.1, 5.04, 40.37], [-4.3, 3.2, 39.42], [-5.22, 5.89, 38.89], [-6.85, 5.04, 37.95], [-2.98, 4.2, 37.0], [-2.06, 9.58, 36.47], [-4.1, 5.04, 35.52], [-4.3, 3.2, 34.57], [-5.22, 5.89, 34.04], [-6.85, 5.04, 33.1], [-3.02, 4.22, 32.18], [-2.11, 9.61, 31.53], [-4.09, 5.02, 30.65], [-0.58, 8.49, 29.69], [-5.05, 5.84, 29.06], [-6.83, 5.06, 28.44], [-2.98, 4.29, 27.39], [1.78, 6.78, 46.26], [-0.47, 2.39, 45.25], [-0.5, 0.4, 44.39], [-1.47, 3.14, 43.66], [-3.17, 2.35, 42.79], [0.66, 1.53, 41.89], [1.58, 6.91, 41.28], [-0.43, 2.35, 40.37], [-0.63, 0.51, 39.42], [-1.55, 3.2, 38.89], [-3.18, 2.35, 37.95], [0.69, 1.51, 37.0], [1.61, 6.89, 36.47], [-0.43, 2.35, 35.52], [-0.63, 0.51, 34.57], [-1.55, 3.2, 34.04], [-3.18, 2.35, 33.1], [0.66, 1.55, 32.22], [-2.09, 1.55, 31.59], [-0.41, 2.35, 30.69], [-0.5, 0.42, 29.99], [-1.43, 3.05, 29.06], [0.49, 7.7, 28.06], [0.56, 1.41, 27.41]], "largest_force_eV_per_A": 0.072}, "notes_on_the_results": {"warnings": ["The joined cell has rearranged, moving an atom of N in CaCN₂ by 1.2 Å, and another search could end elsewhere."]}, "run_times": ["structure search with the learned potential PET-MAD and D3 (180 atoms): 662 s on 16 vCPUs (AMD EPYC).", "r²SCAN+rVV10 potentials and edges of a bulk crystal in our DFT code, 2 runs (4 to 6 atoms): 5 to 6 s each on 16 vCPUs (AMD EPYC, Intel Xeon).", "HSE06 band edges of a bulk crystal in our DFT code, 2 runs (4 to 6 atoms): 5 to 8 s each on 16 vCPUs (AMD EPYC, Intel Xeon).", "r²SCAN+rVV10 relaxation of a slab in our DFT code, 3 runs (84 to 180 atoms): 79 to 883 s each on 16 vCPUs (AMD EPYC, Intel Xeon).", "r²SCAN+rVV10 single point of a slab in our DFT code, 3 runs (84 to 180 atoms): 81 to 353 s each on 16 vCPUs (AMD EPYC, Intel Xeon)."]}